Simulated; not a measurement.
{"material": "Fddd TiGe₂(111) on R-3m Tl₂O(0001)", "family": "metals on semiconductors and insulators", "design": {"substrate": "Tl2O", "film": "TiGe2", "fit": 1}, "method": "One abrupt interface between two stoichiometric slabs in vacuum, at 0 K, with the film strained to the substrate. Indices are on the axes of each space group's standard setting. Each crystal was relaxed beforehand in r²SCAN+rVV10 in VASP. The learned potential PET-MAD ranked its faces and endings, and with D3 chose the arrangement, and but for magnetic metals and some other magnets set the film's thinning and inner displacements and each slab's far face, which DFT holds as they are. r²SCAN+rVV10 in our DFT code (PAW, 480 eV, dipole correction) relaxed up to 6 Å on each side of the interface, and the same atoms of each slab alone, for up to three pairs of endings. The values are those of the pair with the highest work of separation less the cost of its two cuts, which is the potential's less what the bare slabs gain in DFT. Band edges are those of the unstrained bulk crystals in HSE06, plus any spin–orbit shift from r²SCAN in VASP, lined up by the atoms' potentials in each slab's middle, and followed to the interface along any field there.", "check_against_measurements": {"summary": "The barriers were compared with published measurements on 249 pairs, whatever face was measured and with a pair's two barriers related by its measured gap, and were 0.45 eV off for electrons and 0.53 for holes (root mean square), with the largest misses on wide gaps. Their differences between two substrates under one metal beat predicting none, though for electrons only narrowly without the gaps of over 5 eV, but those between two metals on one substrate didn't: they were 0.44 eV off against 0.38, though 70% of those measured at 0.2 eV or more had the right sign. The works were compared with those of 62 pairs, mostly from liquid drops on ceramics or glass and then raised by 28% (the median by which the solid metals' calculated surface energies exceed their liquids' measured surface tensions), and were 0.76 J/m² too high on average, most of all on nitrides, SiC and diamond, and their differences were worse than predicting none (1.04 against 0.54 J/m²). The dipole is unchecked. Where two metals' barriers were calculated to differ by 0.65 eV or more, the measured difference was typically a third of that, so a ranking of metals is the calculation's, and may not hold in real contacts. The 25 electron barriers that were calculated at 0.6 eV or less, with 1.5 eV or more for holes, were 0.5 eV too low on average. About a fifth of the library was added after this comparison: most of its magnets, ordered alloys and semimetals, every crystal of over 24 atoms, and those with Pr, Nd or a noble gas. Eleven electron barriers with those metals, seven of them Cr's, were then 0.77 eV off, or 0.43 without Cr on BN, which was 2.2 eV too low. Three more were stopped unfinished.", "properties": {"electron barrier": {"bar": "missed, with an error in a change of substrate of 0.63 eV, against a bar of 0.40 and 1.31 for predicting no change", "least_change_taken_as_resolved": "0.65 eV"}, "hole barrier": {"bar": "missed, with an error in a change of substrate of 0.80 eV, against a bar of 0.40 and 1.71 for predicting no change", "least_change_taken_as_resolved": "0.8 eV"}}, "failed": {"a barrier's change between two metals on one substrate": "an error of 0.44 eV, against a bar of 0.40 and 0.38 for predicting no change", "work of separation": "an error in a change of 1.04 J/m², against a bar of 0.45 and 0.54 for predicting no change"}}, "known_limit": "Against measurements of liquid metals on crystals with a gap, this method's works of separation did worse than predicting no change. They are those of ideal, clean faces, and can be many times the measured ones, above all on diamond, SiC and nitrides. Our DFT code often warns that a k-mesh, which is shifted off Γ, lacks the crystal's symmetry. For 107 bulk crystals with that warning, the HSE06 gaps were within 0.1 eV of VASP's. Its effect on the slabs is untested.", "warnings": ["Nothing tests how far the two crystals would react in time, or whether this interface could be grown. Other faces, endings or oxygen contents can give very different values."], "substrate": {"formula": "Tl2O", "space_group": "R-3m", "lattice_lengths_A": [3.512, 3.512, 38.201], "face": "(0001)", "cells_in_the_ending": 1, "outer_planes_before_relaxing": "Tl, O at 1.5 Å", "on_the_relaxed_bare_face": "each element's outermost atom lies at a depth of 0.0 Å for Tl and 1.5 Å for O", "hse06_gap_eV": 0.96, "r2scan_rvv10_gap_without_spin_orbit_coupling_eV": 0.79, "spin_orbit_coupling_included": true, "bare_ionisation_energy_eV": 5.11, "bare_electron_affinity_eV": 4.15}, "film": {"formula": "TiGe2", "space_group": "Fddd", "lattice_lengths_A": [5.016, 8.589, 8.74], "face": "(111)", "cells_in_the_ending": 1, "outer_planes_before_relaxing": "Ge, Ge at 1.0 Å, Ti at 1.3 Å, Ti at 2.3 Å", "on_the_relaxed_bare_face": "each element's outermost atom lies at a depth of 0.0 Å for Ge and 1.1 Å for Ti", "note": "The lattice lengths are the unstrained crystal's, and the bare levels the strained film's.", "bare_work_function_eV": 4.46}, "fit": "3 cells of TiGe₂(111) on 7 of Tl₂O(0001), with [01-1] along [10-10], in 74.8 Å² and 138 atoms; the film is strained by +3.6% and −0.8% in the plane and −0.1% along its normal", "values": {"electron_barrier_eV": 0.01, "hole_barrier_eV": 0.95, "work_of_separation_J_per_m2": 0.43, "shortest_distance_across_A": 3.16, "interface_dipole_eV": 0.3}, "standard_errors": {"electron_barrier_eV": 0.01, "hole_barrier_eV": 0.01, "interface_dipole_eV": 0.02}, "definitions": {"electron_barrier_eV": "The substrate's conduction edge less the Fermi level.", "hole_barrier_eV": "The Fermi level less the substrate's valence edge.", "work_of_separation_J_per_m2": "The energy to part the interface into two relaxed slabs, with the film still strained.", "shortest_distance_across_A": "The shortest distance between an atom of the substrate and one of the film.", "interface_dipole_eV": "How far joining raises the film's levels against the substrate's, from where a common vacuum level puts them.", "standard_errors": "Rough allowances for tied endings, a field in a slab, charge in r²SCAN's bands or a semimetal's gap on the k-mesh. They aren't statistical, and leave out the method's own error."}, "search": ["the learned potential PET-MAD, with D3's dispersion, relaxed 32 placings of 2 pairs of endings, and has a work of separation of 0.42 J/m² for this one", "Tl₂O ends, before relaxing and in one cell of its face, in Tl, O at 1.5 Å", "TiGe₂ ends, before relaxing and in one cell of its face, in Ge, Ge at 1.0 Å, Ti at 1.3 Å, Ti at 2.3 Å"], "other_endings": ["in the same DFT with Tl₂O ending in another arrangement of the same planes, which ranks 0.01 J/m² behind: electron barrier 0.00 eV, hole barrier 0.96 eV, dipole +0.34 eV and work of separation 0.43 J/m², with a bare ionisation energy of 5.08 eV for Tl₂O and Ge–Tl nearest across (its joined cell's furthest atom, of Ge, moved 0.99 Å; less sure, for charge in r²SCAN's own bands)", "another pair of endings ties with the first, in this ranking or in the potential's alone, so its values could have come first"], "bonding": "shortest distance across 3.16 Å (Ge–Tl, the film's atom first); contacts within 1.17 times their covalent radii and 0.7 Å of both atoms' shortest: none", "structure": {"cell_A": [[0.0, 6.084, 0.0], [-12.294, -3.042, 0.0], [0.0, 0.0, 50.4]], "symbols": "Tl O Tl Tl O Tl Tl O Tl Tl O Tl Tl O Tl Tl O Tl Tl O Tl Tl O Tl Tl O Tl Tl O Tl Tl O Tl Tl O Tl Tl O Tl Tl O Tl Tl O Tl Tl O Tl Tl O Tl Tl O Tl Tl O Tl Tl O Tl Tl O Tl Tl O Tl Tl O Tl Tl O Tl Tl O Tl Tl O Tl Tl O Tl Tl O Tl Ge Ge Ti Ti Ge Ge Ge Ge Ti Ti Ge Ge Ge Ge Ti Ti Ge Ge Ge Ge Ti Ti Ge Ge Ge Ge Ti Ti Ge Ge Ge Ge Ti Ti Ge Ge Ge Ge Ti Ti Ge Ge Ge Ge Ti Ti Ge Ge Ge Ge Ti Ti Ge Ge", "substrate_atoms": 84, "positions_from_the_learned_potential_A": [[-8.78, 1.01, 7.42], [-8.79, 3.04, 8.92], [-10.54, 2.03, 10.44], [-8.78, 3.04, 13.78], [-10.54, 2.03, 15.3], [-8.78, 1.01, 16.81], [-10.54, 0.0, 20.15], [-10.54, 2.03, 21.66], [-8.78, 1.01, 23.18], [-10.54, 2.06, 26.54], [-8.77, 1.02, 27.97], [-8.71, 3.02, 29.58], [-5.27, 1.01, 7.42], [-5.27, 3.04, 8.92], [-7.02, 2.03, 10.44], [-5.27, 3.04, 13.78], [-7.02, 2.03, 15.3], [-5.27, 1.01, 16.81], [-7.02, 0.0, 20.15], [-7.02, 2.03, 21.66], [-5.27, 1.01, 23.18], [-7.01, 2.03, 26.49], [-5.3, 1.03, 28.05], [-5.25, 3.08, 29.51], [-7.03, 4.05, 7.42], [-7.03, -0.0, 8.92], [-8.78, -1.01, 10.44], [-7.02, -0.0, 13.78], [-8.78, -1.01, 15.3], [-7.02, 4.06, 16.81], [-8.78, 3.04, 20.15], [-8.78, -1.01, 21.66], [-7.02, 4.06, 23.18], [-8.8, -1.04, 26.51], [-7.01, 4.06, 27.99], [-7.04, -0.02, 29.48], [-1.76, 1.01, 7.42], [-1.76, 3.04, 8.92], [-3.51, 2.03, 10.44], [-1.76, 3.04, 13.78], [-3.51, 2.03, 15.3], [-1.76, 1.01, 16.81], [-3.51, 0.0, 20.15], [-3.51, 2.03, 21.66], [-1.76, 1.01, 23.18], [-3.52, 2.01, 26.51], [-1.77, 1.0, 28.06], [-1.79, 3.03, 29.48], [-3.51, 4.05, 7.42], [-3.52, -0.0, 8.92], [-5.27, -1.01, 10.44], [-3.51, -0.0, 13.78], [-5.27, -1.01, 15.3], [-3.51, 4.06, 16.81], [-5.27, 3.04, 20.15], [-5.27, -1.01, 21.66], [-3.51, 4.06, 23.18], [-5.26, -1.0, 26.49], [-3.5, 4.08, 27.98], [-3.55, 0.01, 29.58], [-10.54, -2.03, 7.42], [-10.54, -0.0, 8.92], [-0.0, 2.03, 10.44], [-10.54, -0.0, 13.78], [-12.29, -1.01, 15.3], [-10.54, -2.03, 16.81], [-12.29, -3.04, 20.15], [-0.0, 2.03, 21.66], [-10.54, -2.03, 23.18], [-12.28, -1.03, 26.55], [-10.47, -2.02, 28.15], [-10.52, 0.06, 29.52], [-0.0, 4.05, 7.42], [-0.01, 6.08, 8.92], [-1.76, 5.07, 10.44], [-0.0, 6.08, 13.78], [-1.76, 5.07, 15.3], [-0.0, 4.06, 16.81], [-1.76, 3.04, 20.15], [-1.76, 5.07, 21.66], [-12.29, 1.01, 23.18], [-1.75, 5.08, 26.52], [-0.04, 4.02, 28.02], [-0.0, 6.08, 29.61], [-3.07, 1.08, 42.98], [-3.22, 4.55, 42.38], [-0.87, 5.74, 41.94], [-1.57, 2.71, 41.06], [-3.25, 0.67, 40.55], [-12.26, -2.31, 39.78], [-1.58, 4.75, 39.42], [-2.41, 1.73, 38.4], [-4.11, -0.29, 38.13], [-0.84, 5.81, 37.14], [-2.56, 3.82, 36.86], [-3.4, 0.77, 35.83], [-0.92, 1.74, 35.49], [-1.69, 4.87, 34.73], [-11.57, 2.82, 34.23], [-4.07, -0.24, 33.26], [-1.73, 0.97, 32.88], [-1.84, 4.42, 32.3], [-11.26, 1.08, 42.98], [-11.41, -1.54, 42.38], [-9.06, -0.35, 41.94], [-9.77, 2.71, 41.06], [-11.45, 0.67, 40.55], [-8.16, 0.73, 39.78], [-9.78, -1.34, 39.42], [-10.61, 1.73, 38.4], [-0.01, 2.75, 38.13], [-9.02, -0.27, 37.14], [-10.75, -2.27, 36.87], [-11.58, 0.77, 35.85], [-9.1, 1.75, 35.46], [-9.9, -1.21, 34.75], [-7.48, -0.23, 34.22], [-12.28, -0.23, 33.35], [-9.96, 0.99, 32.87], [-10.09, -1.62, 32.34], [-7.17, 4.12, 42.98], [-7.31, 1.51, 42.38], [-4.97, 2.69, 41.94], [-5.67, -0.33, 41.06], [-7.35, 3.71, 40.55], [-4.07, 3.78, 39.78], [-5.68, 1.7, 39.42], [-6.51, -1.31, 38.4], [-8.21, 2.75, 38.13], [-4.94, 2.77, 37.13], [-6.64, 0.77, 36.84], [-7.47, 3.8, 35.83], [-5.0, 4.78, 35.44], [-5.78, 1.83, 34.67], [-3.36, 2.82, 34.21], [-8.17, 2.79, 33.27], [-5.85, 4.02, 32.83], [-6.04, 1.32, 32.25]], "relaxed_positions_A": [[-8.78, 1.01, 7.42], [-8.79, 3.04, 8.92], [-10.54, 2.03, 10.44], [-8.78, 3.04, 13.78], [-10.54, 2.03, 15.3], [-8.78, 1.01, 16.81], [-10.54, 0.0, 20.15], [-10.54, 2.03, 21.66], [-8.78, 1.01, 23.18], [-10.54, 2.04, 26.52], [-8.76, 1.01, 27.98], [-8.72, 3.0, 29.55], [-5.27, 1.01, 7.42], [-5.27, 3.04, 8.92], [-7.02, 2.03, 10.44], [-5.27, 3.04, 13.78], [-7.02, 2.03, 15.3], [-5.27, 1.01, 16.81], [-7.02, 0.0, 20.15], [-7.02, 2.03, 21.66], [-5.27, 1.01, 23.18], [-7.02, 2.03, 26.49], [-5.3, 1.01, 28.01], [-5.25, 3.06, 29.49], [-7.03, 4.05, 7.42], [-7.03, -0.0, 8.92], [-8.78, -1.01, 10.44], [-7.02, 0.0, 13.78], [-8.78, -1.01, 15.3], [-7.02, 4.06, 16.81], [-8.78, 3.04, 20.15], [-8.78, -1.01, 21.66], [-7.02, 4.06, 23.18], [-8.78, -1.03, 26.5], [-7.04, 4.07, 28.01], [-7.04, -0.02, 29.5], [-1.76, 1.01, 7.42], [-1.76, 3.04, 8.92], [-3.51, 2.03, 10.44], [-1.76, 3.04, 13.78], [-3.51, 2.03, 15.3], [-1.76, 1.01, 16.81], [-3.51, 0.0, 20.15], [-3.51, 2.03, 21.66], [-1.76, 1.01, 23.18], [-3.52, 2.01, 26.49], [-1.75, 1.01, 28.03], [-1.8, 3.02, 29.46], [-3.51, 4.05, 7.42], [-3.52, -0.0, 8.92], [-5.27, -1.01, 10.44], [-3.51, 0.0, 13.78], [-5.27, -1.01, 15.3], [-3.51, 4.06, 16.81], [-5.27, 3.04, 20.15], [-5.27, -1.01, 21.66], [-3.51, 4.06, 23.18], [-5.27, -1.01, 26.49], [-3.5, 4.07, 27.97], [-3.54, 0.01, 29.55], [-10.54, -2.03, 7.42], [-10.54, -0.0, 8.92], [0.0, 2.03, 10.44], [-10.54, 0.0, 13.78], [-12.29, -1.01, 15.3], [-10.54, -2.03, 16.81], [-12.29, -3.04, 20.15], [0.0, 2.03, 21.66], [-10.54, -2.03, 23.18], [-12.28, -1.04, 26.51], [-10.48, -2.07, 28.08], [-10.55, 0.03, 29.46], [-0.0, 4.05, 7.42], [-0.01, 6.08, 8.92], [-1.76, 5.07, 10.44], [0.0, 6.08, 13.78], [-1.76, 5.07, 15.3], [0.0, 4.06, 16.81], [-1.76, 3.04, 20.15], [-1.76, 5.07, 21.66], [-12.29, 1.01, 23.18], [-1.75, 5.09, 26.51], [-0.06, 4.02, 28.01], [0.01, 6.08, 29.58], [-3.11, 1.08, 43.02], [-3.26, 4.55, 42.42], [-0.91, 5.74, 41.98], [-1.62, 2.72, 41.1], [-3.29, 0.67, 40.59], [-12.3, -2.3, 39.82], [-1.62, 4.75, 39.46], [-2.46, 1.73, 38.44], [-4.15, -0.29, 38.17], [-0.86, 5.82, 37.18], [-2.57, 3.82, 36.88], [-3.38, 0.75, 35.86], [-0.94, 1.74, 35.51], [-1.68, 4.88, 34.73], [-11.58, 2.83, 34.26], [-4.05, -0.25, 33.29], [-1.71, 0.98, 32.88], [-1.84, 4.4, 32.3], [-11.31, 1.08, 43.02], [-11.45, -1.53, 42.42], [-9.11, -0.34, 41.98], [-9.81, 2.72, 41.1], [-11.49, 0.67, 40.59], [-8.21, 0.74, 39.82], [-9.82, -1.33, 39.46], [-10.65, 1.73, 38.44], [-0.05, 2.75, 38.17], [-9.04, -0.27, 37.18], [-10.76, -2.27, 36.9], [-11.57, 0.75, 35.88], [-9.12, 1.75, 35.49], [-9.89, -1.21, 34.77], [-7.5, -0.22, 34.26], [-12.26, -0.22, 33.38], [-9.94, 0.99, 32.9], [-10.08, -1.61, 32.36], [-7.21, 4.13, 43.02], [-7.36, 1.51, 42.42], [-5.01, 2.7, 41.98], [-5.71, -0.32, 41.1], [-7.39, 3.71, 40.59], [-4.11, 3.78, 39.82], [-5.72, 1.71, 39.46], [-6.56, -1.31, 38.44], [-8.25, 2.75, 38.17], [-4.95, 2.78, 37.16], [-6.65, 0.77, 36.86], [-7.46, 3.79, 35.86], [-5.03, 4.79, 35.47], [-5.77, 1.83, 34.68], [-3.38, 2.83, 34.25], [-8.16, 2.8, 33.29], [-5.82, 4.0, 32.86], [-6.02, 1.31, 32.25]], "largest_force_eV_per_A": 0.012}, "run_times": ["structure search with the learned potential PET-MAD and D3 (138 atoms): 173 s on 16 vCPUs (AMD EPYC).", "r²SCAN+rVV10 potentials and edges of a bulk crystal in our DFT code (6 atoms): 14 s on 16 vCPUs (Intel Xeon).", "HSE06 band edges of a bulk crystal in our DFT code (6 atoms): 8 s on 16 vCPUs (AMD EPYC).", "r²SCAN+rVV10 relaxation of a slab in our DFT code, 5 runs (54 to 138 atoms): 58 to 541 s each on 16 vCPUs (AMD EPYC, Intel Xeon).", "r²SCAN+rVV10 single point of a slab in our DFT code, 2 runs (138 atoms): 288 to 467 s each on 60 vCPUs (Intel Xeon).", "r²SCAN+rVV10 single point of a slab in our DFT code, 3 runs (54 to 84 atoms): 72 to 162 s each on 16 vCPUs (AMD EPYC)."]}